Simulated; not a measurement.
{"series": "added HX (2.8 per nm², or 4/7 for each (1×1) cell of the unreconstructed face), on α-quartz SiO₂(0001) with 9.7 geminal silanols per nm²", "what_changes": "the halogen X", "about": "These values are gathered from the members' own records, and the series may have further members that aren't given here. A pair of members is compared in the methods that have both. The methods disagree on it if two put it in opposite orders, each by more than any stated margin, and it's otherwise too close to tell if one is within that margin. Signs are counted likewise. A percentage is null where the mean size is within the margin. Agreement between methods doesn't show that they're right.", "quantities": [{"quantity": "the mean energy of HX(g) → HX(surface, split or whole), in eV", "methods_and_checks": ["r²SCAN+rVV10, on the lowest structures that a search on learned potentials and DFT's relaxations found. A mean or a change counts from the starting surface. RPBE, rev-vdW-DF2 and HSE06 are single points on the r²SCAN+rVV10 structures and lattice, and of those only rev-vdW-DF2 has dispersion. The cell keeps the untreated lattice, so a modified layer can be strained. Energies have no zero-point, thermal or spin–orbit terms, and none is a barrier. These values haven't been checked against measurements."], "members": [{"member": "F", "note": "The added atoms lie on the surface, and break none of its back bonds. Still whole: 0 of the 4 HF. Formed, and still on the surface: 4 H₂O.", "r²SCAN+rVV10": -0.78, "RPBE": -0.55, "rev-vdW-DF2": -0.69, "HSE06": -0.66}, {"member": "Cl", "note": "The added atoms lie on the surface, and break none of its back bonds. Still whole: 4 of the 4 HCl.", "r²SCAN+rVV10": -0.31, "RPBE": -0.01, "rev-vdW-DF2": -0.3, "HSE06": -0.16}], "agreement": {"margin": 0.03, "all methods": {"on_each_member's_sign": {"agree": 1, "disagree": 0, "too_close_to_tell": 1}, "on_each_pair's_order": {"agree": 1, "disagree": 0}}, "RPBE against r²SCAN+rVV10": {"on_each_member's_sign": {"agree": 1, "disagree": 0, "too_close_to_tell": 1}, "on_each_pair's_order": {"agree": 1, "disagree": 0}, "mean_difference": 0.265, "mean_absolute_difference_as_percent_of_the_mean_size": 48.6, "mean_absolute_difference_in_changes_between_members_as_percent_of_their_mean_size": 14.9}, "rev-vdW-DF2 against r²SCAN+rVV10": {"on_each_member's_sign": {"agree": 2, "disagree": 0}, "on_each_pair's_order": {"agree": 1, "disagree": 0}, "mean_difference": 0.05, "mean_absolute_difference_as_percent_of_the_mean_size": 9.2, "mean_absolute_difference_in_changes_between_members_as_percent_of_their_mean_size": 17.0}, "HSE06 against r²SCAN+rVV10": {"on_each_member's_sign": {"agree": 2, "disagree": 0}, "on_each_pair's_order": {"agree": 1, "disagree": 0}, "mean_difference": 0.135, "mean_absolute_difference_as_percent_of_the_mean_size": 24.8, "mean_absolute_difference_in_changes_between_members_as_percent_of_their_mean_size": 6.4}}}, {"quantity": "the rise of the vacuum level over the slab's inside, in eV", "methods_and_checks": ["r²SCAN+rVV10, on the lowest structures that a search on learned potentials and DFT's relaxations found. A mean or a change counts from the starting surface. RPBE, rev-vdW-DF2 and HSE06 are single points on the r²SCAN+rVV10 structures and lattice, and of those only rev-vdW-DF2 has dispersion. The cell keeps the untreated lattice, so a modified layer can be strained. Energies have no zero-point, thermal or spin–orbit terms, and none is a barrier. These values haven't been checked against measurements."], "members": [{"member": "F", "r²SCAN+rVV10": -0.05, "RPBE": -0.04, "rev-vdW-DF2": -0.05, "HSE06": -0.03}, {"member": "Cl", "r²SCAN+rVV10": 0.49, "RPBE": 0.49, "rev-vdW-DF2": 0.46, "HSE06": 0.48}], "agreement": {"margin": 0.03, "all methods": {"on_each_member's_sign": {"agree": 1, "disagree": 0, "too_close_to_tell": 1}, "on_each_pair's_order": {"agree": 1, "disagree": 0}}, "RPBE against r²SCAN+rVV10": {"on_each_member's_sign": {"agree": 2, "disagree": 0}, "on_each_pair's_order": {"agree": 1, "disagree": 0}, "mean_difference": 0.005, "mean_absolute_difference_as_percent_of_the_mean_size": 1.9, "mean_absolute_difference_in_changes_between_members_as_percent_of_their_mean_size": 1.9}, "rev-vdW-DF2 against r²SCAN+rVV10": {"on_each_member's_sign": {"agree": 2, "disagree": 0}, "on_each_pair's_order": {"agree": 1, "disagree": 0}, "mean_difference": -0.015, "mean_absolute_difference_as_percent_of_the_mean_size": 5.6, "mean_absolute_difference_in_changes_between_members_as_percent_of_their_mean_size": 5.6}, "HSE06 against r²SCAN+rVV10": {"on_each_member's_sign": {"agree": 1, "disagree": 0, "too_close_to_tell": 1}, "on_each_pair's_order": {"agree": 1, "disagree": 0}, "mean_difference": 0.005, "mean_absolute_difference_as_percent_of_the_mean_size": 5.6, "mean_absolute_difference_in_changes_between_members_as_percent_of_their_mean_size": 5.6}}}, {"quantity": "the energy to take off H₂O(g), in eV", "methods_and_checks": ["r²SCAN+rVV10. Each value is one local removal from the lowest structure that a search found, with ligands from within 5 Å. What stays behind was only relaxed, so a value is an upper bound, and can jump by several eV between members with the atom that was within reach and how well its hole heals. All the methods share those structures, so their agreement doesn't make such a jump a trend in etching. None has been checked against a measurement. RPBE, rev-vdW-DF2 and HSE06 are single points on the r²SCAN+rVV10 structures and lattice, and of those only rev-vdW-DF2 has dispersion. The cell keeps the untreated lattice, so a modified layer can be strained. Energies have no zero-point, thermal or spin–orbit terms, and none is a barrier."], "members": [{"member": "F", "note": "Bonds cut: none. It had 2 of its 2 ligands already.", "r²SCAN+rVV10": 0.66, "RPBE": 0.28, "rev-vdW-DF2": 0.59, "HSE06": 0.47}, {"member": "Cl", "note": "Bonds cut: 1 Si–O and 1 Cl–H. It had 1 of its 2 ligands, and took 1 from other atoms.", "r²SCAN+rVV10": 0.88, "RPBE": 0.63, "rev-vdW-DF2": 0.87, "HSE06": 0.75}], "agreement": {"margin": 0.03, "all methods": {"on_each_member's_sign": {"agree": 2, "disagree": 0}, "on_each_pair's_order": {"agree": 1, "disagree": 0}}, "RPBE against r²SCAN+rVV10": {"on_each_member's_sign": {"agree": 2, "disagree": 0}, "on_each_pair's_order": {"agree": 1, "disagree": 0}, "mean_difference": -0.315, "mean_absolute_difference_as_percent_of_the_mean_size": 40.9, "mean_absolute_difference_in_changes_between_members_as_percent_of_their_mean_size": 59.1}, "rev-vdW-DF2 against r²SCAN+rVV10": {"on_each_member's_sign": {"agree": 2, "disagree": 0}, "on_each_pair's_order": {"agree": 1, "disagree": 0}, "mean_difference": -0.04, "mean_absolute_difference_as_percent_of_the_mean_size": 5.2, "mean_absolute_difference_in_changes_between_members_as_percent_of_their_mean_size": 27.3}, "HSE06 against r²SCAN+rVV10": {"on_each_member's_sign": {"agree": 2, "disagree": 0}, "on_each_pair's_order": {"agree": 1, "disagree": 0}, "mean_difference": -0.16, "mean_absolute_difference_as_percent_of_the_mean_size": 20.8, "mean_absolute_difference_in_changes_between_members_as_percent_of_their_mean_size": 27.3}}}]}